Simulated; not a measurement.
{"formula": "K5CoPoO2", "space_group": "P4/mmm", "property": "band gap", "method": {"name": "HSE06, without phonons or spin–orbit coupling, but for the values that name the coupling", "program": "dft", "known_error": "In our tests on 44 magnetic insulators of 3d metals, HSE06 missed the measured gap, mostly an edge of absorption, by 0.7 eV on average, and was usually too wide."}, "notes": ["Whether the gap is direct is judged in the zone of the magnetic cell, which is twice as large as the crystal's primitive cell and folds its bands.", "That is with the moments along c, and is only an estimate, since a magnet's band edges may be other states in the two methods.", "The remaining notes are on the crystal's structure and ground state.", "Nearly all the compounds of Po from which the hull is built are copies of like elements' compounds, so a missing competing phase is likelier than usual.", "r²SCAN+rVV10 can choose the wrong magnetic order, or give one to a crystal that really has none."], "values": {"band_gap_eV": 2.17, "gap_type": "direct", "least_direct_gap_eV": 2.17, "band_gap_with_spin_orbit_eV": 2.14}, "structure": {"cell": {"a": 5.404, "c": 8.866}, "sites": [["K", "1a", 0, 0, 0], ["K", "4i", 0, 0.5, 0.2773], ["Co", "1b", 0, 0, 0.5], ["Po", "1c", 0.5, 0.5, 0], ["O", "2g", 0, 0, 0.3043]], "relaxed_in": "r²SCAN+rVV10", "starting_structure": "a guess, made by putting other elements into another crystal's structure, with its cell estimated from like compounds, by learned potentials and a fit to DFT's volumes"}, "ground_state": {"method": "r²SCAN+rVV10", "program": "dft", "energy_above_hull_meV_per_atom": 0, "band_gap_eV": 0.69, "band_gap_with_spin_orbit_eV": 0.66, "magnetic_order": "antiferromagnetic"}, "notes_on_the_results": {"notes": ["The gap with spin–orbit coupling is HSE06's, less the 0.03 eV that the coupling takes from the gap in r²SCAN+rVV10 on this structure.", "The coupling changes the ground state's gap by at most a third, and on average narrows its direct gaps by under a third of the least one, so the bands are taken not to be inverted by it."]}, "run_times": {"this_property": ["HSE06 single point with band energies (18 atoms, 3×3×3 k-mesh, bands at 5 k-points, spin-polarised): 79 s on 16 vCPUs (Intel Xeon)."]}}